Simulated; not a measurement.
{"formula": "La8Pd4O21", "space_group": "P6_3cm", "property": "orbital make-up of the electronic states", "method": {"name": "r²SCAN, with Löwdin's projections of the states", "program": "our DFT code", "known_error": "In our tests on 61 crystals, our DFT code and VASP agreed within 0.05 eV on a centre and 1 point on a share nine times in ten, but another choice of orbitals often changes a share by 10 to 60% of itself, and typically moves a centre by 0.1 eV, or by 0.3 for an early metal's d and 0.7 for a metal's p."}, "notes": ["Our DFT code projects the states on free atoms' orbitals, made orthogonal by Löwdin's method, and our own script averages over energy, so counts and shares are approximate.", "A shell's centre is the mean energy of the middle 80% of its filled states, over all its element's atoms, and its marks are the means around their 10% and 90% points. Its count includes its share of the bonds, so a formally empty shell has one too.", "What a shell has below the lowest energy that is counted, as in the 2s bands of N, O and F, is left out, so its count can be short.", "Energies are from the Fermi level, and states are counted down to −12 eV. A shell may have gaps between its marks, so its centre is a mean and needn't be a level. Weight in a distant band can pull a mark far out, and the centre too.", "Densities of states are of both spins, and are converged to about 5%, except beside narrow peaks and in dips. Those at the Fermi level are averaged over about 0.1 eV, so beside a steep edge they take in its tail.", "The rest of the states lies in shells that aren't named, such as most elements' outer s, or in no orbital, as between the atoms. Most metals' empty p shells aren't projected on, so their neighbours' counts and shares take in part of that weight.", "The d shell of La is wide enough to take in part of the neighbours' states, so its weight in the filled states and at the Fermi level can be too high.", "The f shell of La is empty in the free atom, so its count is mixed in from other states, and its weight in the filled states and at the Fermi level depends much on the projection.", "The remaining notes are on the crystal's structure and ground state.", "Without a U, r²SCAN can turn an insulating oxide or halide with moments into a metal.", "r²SCAN can give a metal moments that are too large, or that the real one lacks, and can choose the wrong order."], "values": {"filled_shells": {"La 5d": {"electrons_per_atom": 1.1, "centre_eV": -2.57, "lower_mark_eV": -4.8, "upper_mark_eV": -0.8}, "La 4f": {"electrons_per_atom": 0.2, "centre_eV": -1.63, "lower_mark_eV": -3.8, "upper_mark_eV": -0.4}, "Pd 4d": {"electrons_per_atom": 7.8, "centre_eV": -3.82, "lower_mark_eV": -5.5, "upper_mark_eV": -0.4}, "O 2p": {"electrons_per_atom": 4.7, "centre_eV": -2.1, "lower_mark_eV": -4.7, "upper_mark_eV": -0.5}}, "states_at_the_fermi_level_per_eV_per_atom": 0.58, "mean_states_per_eV_per_atom_in_ranges_from_the_fermi_level": {"−1.5 to 0 eV": 1.03, "−0.3 to 0 eV": 0.94, "0 to 0.3 eV": 0.2, "0 to 1.5 eV": 0.04}, "shares_at_the_fermi_level_percent": {"O 2p": 67, "Pd 4d": 25, "La 5d": 3, "La 4f": 2, "the rest": 4}, "states_at_the_fermi_level_per_eV_per_atom_of_its_element": {"La 5d": 0.06, "La 4f": 0.038, "Pd 4d": 1.18, "O 2p": 0.61}}, "structure": {"cell": {"a": 9.882, "c": 10.836}, "sites": [["La", "4b", "1/3", "2/3", 0], ["La", "6c", 0.2401, 0, 0.1565], ["La", "6c", 0.3988, 0, 0.7923], ["Pd", "2a", 0, 0, 0.3898], ["Pd", "6c", 0.3565, 0, 0.4851], ["O", "6c", 0.1545, 0, 0.5079], ["O", "6c", 0.1587, 0, 0.7788], ["O", "6c", 0.442, 0, 0.0073], ["O", "12d", 0.1588, 0.4558, 0.3493], ["O", "12d", 0.1638, 0.4373, 0.617]], "relaxed_in": "r²SCAN", "starting_structure": "a guess, made by putting other elements into another crystal's structure, and relaxing or resizing it with learned potentials"}, "ground_state": {"method": "r²SCAN", "program": "our DFT code", "energy_above_hull_meV_per_atom": 10, "magnetic_order": "ferromagnetic"}, "notes_on_the_results": {"notes": ["Within 1.5 eV of the Fermi level the density of states, per eV and atom and averaged over about 0.1 eV, is highest (1.21) at the lower end of that range. Within 1.5 eV of the Fermi level it is lowest (0.000) at +1.00 eV.", "The remaining notes are on the crystal's structure and ground state.", "The ground state's Fermi level lies about 0.1 eV below a gap of about 1.7 eV, with 4 holes between them for every 66 atoms."]}, "run_times": {"this_property": ["Our DFT code, r²SCAN single point with density of states (66 atoms, 4×4×4 k-mesh, 384-point k-mesh for the density of states, spin-polarised): 17 min on 16 vCPUs (AMD EPYC)."]}}